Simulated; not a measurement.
{"material": "C2/m BaBiO₃(111) on P-4m2 AlInAs₂(112) [zincblende (110)]", "family": "junctions of semiconductors and insulators", "design": {"substrate": "AlInAs2", "film": "BaBiO3", "fit": 1}, "method": "One abrupt interface between two stoichiometric slabs in vacuum, at 0 K, with the film strained to the substrate. Indices are on the axes of each space group's standard setting. Each crystal was relaxed beforehand in r²SCAN+rVV10 in VASP. The learned potential PET-MAD ranked its faces and endings, and with D3 chose the arrangement, and but for magnetic metals and some other magnets set the film's thinning and inner displacements and each slab's far face, which DFT holds as they are. r²SCAN+rVV10 in our DFT code (PAW, 480 eV, dipole correction) relaxed up to 6 Å on each side of the interface, and the same atoms of each slab alone, for up to three pairs of endings. The values are those of the pair with the highest work of separation less the cost of its two cuts, which is the potential's less what the bare slabs gain in DFT. Band edges are those of the unstrained bulk crystals in HSE06, plus any spin–orbit shift from r²SCAN in VASP, lined up by the atoms' potentials in each slab's middle, and followed to the interface along any field there.", "check_against_measurements": {"summary": "The valence offsets were compared with published measurements on 103 pairs, whatever face was measured, and the conduction offsets on 40, many of them derived from measured gaps. They were 0.91 and 0.93 eV off (root mean square). Half of the valence offsets were within 0.38 eV, but 19 missed by over 1 eV, and the worst by 3.9 eV. Sorted afterwards, those with a face that is said to be made neutral by a partly filled plane, or with a warning of a field, did no better than predicting no change, and those with a gap of over 6 eV were about 1.2 eV off. The work and the dipole are unchecked. About a fifth of the library was added after this comparison: most of its magnets, ordered alloys and semimetals, every crystal of over 24 atoms, and those with Pr, Nd or a noble gas.", "properties": {"valence offset": {"bar": "missed, with a mean error in a change of 0.92 eV, against a bar of 0.35 and 1.76 for predicting no change", "least_change_taken_as_resolved": "0.95 eV"}, "conduction offset": {"bar": "missed, with a mean error in a change of 0.70 eV, against a bar of 0.35 and 1.42 for predicting no change", "least_change_taken_as_resolved": "0.95 eV"}}}, "known_limit": "Our DFT code often warns that a k-mesh, which is shifted off Γ, lacks the crystal's symmetry. For 107 bulk crystals with that warning, the HSE06 gaps were within 0.1 eV of VASP's. Its effect on the slabs is untested.", "warnings": ["Spin–orbit coupling may close or invert BaBiO₃'s gap, which these edges don't allow for, so they may be out by a few tenths of an eV.", "AlInAs₂ is a small ordered cell, which stands for a crystal whose mixed atoms are usually disordered. Its gap and band edges may differ from a random one's by a few tenths of an eV.", "Nothing tests how far the two crystals would react in time, or whether this interface could be grown. Other faces, endings or oxygen contents can give very different values."], "caution": "Some of these results are doubtful; see the notes after them.", "substrate": {"formula": "AlInAs2", "space_group": "P-4m2", "lattice_lengths_A": [4.14, 4.14, 5.898], "face": "(112)", "cells_in_the_ending": 1, "outer_planes_before_relaxing": "AlInAs₂, AlInAs₂ at 2.2 Å", "on_the_relaxed_bare_face": "each element's outermost atom lies at a depth of 0.0 Å for As, 0.7 Å for In and 0.8 Å for Al", "hse06_gap_eV": 1.4, "r2scan_rvv10_gap_without_spin_orbit_coupling_eV": 1.22, "spin_orbit_coupling_included": true, "bare_ionisation_energy_eV": 5.35, "bare_electron_affinity_eV": 3.95}, "film": {"formula": "BaBiO3", "space_group": "C2/m", "lattice_lengths_A": [10.615, 6.133, 6.196], "face": "(111)", "cells_in_the_ending": 1, "outer_planes_before_relaxing": "O₂, Ba₂Bi₂O at 1.3 Å, O at 1.6 Å, O₂ at 2.7 Å", "on_the_relaxed_bare_face": "each element's outermost atom lies at a depth of 0.0 Å for O, 0.8 Å for Ba and 0.9 Å for Bi", "note": "The lattice lengths are the unstrained crystal's, and the bare levels the strained film's.", "hse06_gap_eV": 0.59, "r2scan_rvv10_gap_without_spin_orbit_coupling_eV": 0.24, "spin_orbit_coupling_included": true, "bare_ionisation_energy_eV": 5.41, "bare_electron_affinity_eV": 4.82}, "fit": "1 cell of BaBiO₃(111) on 1 of AlInAs₂(112), with [1-10] along [1-10], in 48.7 Å² and 124 atoms; the film is strained by −4.4% and −4.8% in the plane and +4.2% along its normal", "values": {"valence_offset_eV": -0.53, "conduction_offset_eV": -1.34, "work_of_separation_J_per_m2": 1.79, "shortest_distance_across_A": 1.74, "interface_dipole_eV": -0.47, "alignment": "staggered (type II), with the lower conduction edge in BaBiO₃ and the higher valence edge in AlInAs₂"}, "standard_errors": {"work_of_separation_J_per_m2": 0.02, "valence_offset_eV": 0.21, "conduction_offset_eV": 0.21, "interface_dipole_eV": 0.2, "shortest_distance_across_A": 0.01}, "definitions": {"valence_offset_eV": "The film's valence edge less the substrate's.", "conduction_offset_eV": "The film's conduction edge less the substrate's.", "work_of_separation_J_per_m2": "The energy to part the interface into two relaxed slabs, with the film still strained.", "shortest_distance_across_A": "The shortest distance between an atom of the substrate and one of the film.", "interface_dipole_eV": "How far joining raises the film's levels against the substrate's, from where a common vacuum level puts them.", "standard_errors": "Rough allowances for tied endings, a field in a slab, charge in r²SCAN's bands or a semimetal's gap on the k-mesh. They aren't statistical, and leave out the method's own error."}, "search": ["the learned potential PET-MAD, with D3's dispersion, relaxed 64 placings of 2 pairs of endings, and has a work of separation of 1.86 J/m² for this one", "AlInAs₂ ends, before relaxing and in one cell of its face, in AlInAs₂, AlInAs₂ at 2.2 Å", "BaBiO₃ ends, before relaxing and in one cell of its face, in O₂, Ba₂Bi₂O at 1.3 Å, O at 1.6 Å, O₂ at 2.7 Å", "AlInAs₂'s indices are on its ordered cell's axes, and its (112) is the (110) face of its parent zincblende"], "other_endings": ["in the same DFT with BaBiO₃ ending in O, O at 0.5 Å, Ba₂Bi₂O at 1.8 Å, O at 2.1 Å (the cut goes through a plane of O₂, and leaves it partly filled, with O), which ranks 0.05 J/m² behind: valence offset −0.40 eV, conduction offset −1.21 eV, dipole −0.52 eV and work of separation 1.83 J/m², with a bare ionisation energy of 5.24 eV for BaBiO₃ and O–Al nearest across (its joined cell's furthest atom, of O, moved 1.49 Å; less sure, for a rearranged joined cell)", "another pair of endings ties with the first, in this ranking or in the potential's alone, so its values could have come first"], "bonding": "shortest distance across 1.74 Å (O–Al, the film's atom first); contacts within 1.17 times their covalent radii and 0.7 Å of both atoms' shortest: O–Al 2.1 per nm² at 1.74 Å, O–As 2.1 per nm² at 1.82 Å, O–In 2.1 per nm² at 2.12 Å, Ba–As 4.1 per nm² at 3.60–3.81 Å", "structure": {"cell_A": [[5.855, 0.0, 0.0], [0.0, 8.311, 0.0], [0.0, 0.0, 61.44]], "symbols": "As In Al As As In Al As As In Al As As In Al As As In Al As As In Al As As In Al As As In Al As As In Al As As In Al As As In Al As O O O Ba Bi Bi Ba O O O O O O Ba Bi Bi Ba O O O O O O Ba Bi Bi Ba O O O O O O Ba Bi Bi Ba O O O O O O Ba Bi Bi Ba O O O O O O Ba Bi Bi Ba O O O O O O Ba Bi Bi Ba O O O O O O Ba Bi Bi Ba O O O", "substrate_atoms": 44, "positions_from_the_learned_potential_A": [[4.31, 1.82, 6.97], [5.43, 4.05, 7.73], [5.42, 8.14, 7.78], [4.11, 6.2, 7.14], [1.46, 8.08, 9.29], [2.95, 1.93, 9.25], [2.93, 6.1, 9.3], [1.48, 4.1, 9.49], [4.37, 6.02, 11.33], [5.83, 8.2, 11.47], [5.84, 4.03, 11.46], [4.35, 2.05, 11.5], [1.46, 3.96, 13.43], [2.93, 6.12, 13.52], [2.93, 1.97, 13.52], [1.46, 8.29, 13.61], [4.39, 1.9, 15.51], [5.85, 4.06, 15.6], [0.0, 8.22, 15.6], [4.39, 6.23, 15.68], [1.46, 8.14, 17.58], [2.93, 2.0, 17.67], [2.93, 6.16, 17.67], [1.46, 4.17, 17.76], [4.39, 6.08, 19.66], [0.0, 8.25, 19.75], [5.85, 4.09, 19.75], [4.39, 2.11, 19.84], [1.46, 4.02, 21.74], [2.93, 6.19, 21.83], [2.93, 2.03, 21.83], [1.46, 0.04, 21.92], [4.37, 1.94, 23.82], [5.82, 4.11, 23.87], [0.01, 8.28, 23.91], [4.4, 6.3, 23.99], [1.48, 8.16, 25.89], [2.89, 2.06, 26.0], [2.95, 6.19, 25.99], [1.46, 4.25, 25.99], [4.11, 6.08, 28.13], [5.76, 8.1, 27.97], [0.08, 4.41, 27.99], [4.62, 2.19, 27.96], [0.96, 1.84, 54.45], [4.61, 5.7, 54.47], [2.75, 7.84, 53.87], [5.78, 7.97, 53.65], [2.78, 1.71, 53.55], [3.04, 5.91, 53.23], [5.79, 3.76, 53.24], [2.78, 3.88, 52.95], [1.21, 6.1, 52.24], [4.75, 1.34, 51.79], [4.11, 6.09, 51.48], [1.87, 1.55, 51.55], [0.06, 3.72, 50.55], [3.07, 3.73, 50.21], [0.18, 5.9, 50.16], [0.17, 1.7, 50.21], [3.11, 8.04, 50.08], [0.37, 8.03, 49.69], [4.4, 1.82, 48.85], [1.85, 5.54, 48.66], [1.42, 2.1, 48.49], [4.73, 5.82, 48.3], [2.9, 7.91, 47.39], [0.16, 7.97, 47.02], [3.09, 1.76, 46.97], [3.09, 5.91, 46.97], [0.17, 3.86, 46.92], [3.28, 3.92, 46.56], [1.45, 6.01, 45.65], [4.76, 1.42, 45.45], [4.33, 6.28, 45.28], [1.79, 1.69, 45.09], [5.81, 3.78, 44.18], [3.06, 3.84, 43.81], [0.14, 5.94, 43.76], [0.14, 1.79, 43.77], [3.08, 8.04, 43.71], [0.33, 8.1, 43.35], [4.36, 1.88, 42.44], [1.81, 5.6, 42.25], [1.38, 2.16, 42.08], [4.69, 5.87, 41.88], [2.86, 7.97, 40.97], [0.11, 8.03, 40.61], [3.05, 1.82, 40.56], [3.05, 5.97, 40.56], [0.13, 3.92, 40.51], [3.24, 3.98, 40.14], [1.41, 6.07, 39.23], [4.72, 1.48, 39.04], [4.29, 6.34, 38.87], [1.74, 1.75, 38.68], [5.77, 3.84, 37.76], [3.02, 3.9, 37.4], [0.1, 6.0, 37.35], [0.1, 1.84, 37.35], [3.04, 8.1, 37.3], [0.29, 8.16, 36.93], [4.31, 1.94, 36.02], [1.77, 5.66, 35.83], [1.34, 2.21, 35.66], [4.65, 5.93, 35.47], [2.76, 8.04, 34.6], [0.05, 8.12, 34.18], [3.0, 1.86, 34.13], [3.0, 6.06, 34.15], [0.07, 3.98, 34.26], [3.01, 4.05, 33.74], [1.45, 6.26, 32.56], [4.6, 1.33, 32.39], [4.28, 6.49, 32.55], [1.64, 1.66, 32.35], [5.51, 3.98, 31.76], [2.91, 3.97, 31.08], [5.84, 5.96, 30.98], [0.07, 2.0, 30.91], [3.0, 8.16, 30.85], [0.56, 8.12, 29.96], [3.73, 2.08, 29.52], [1.05, 4.65, 29.4]], "relaxed_positions_A": [[4.31, 1.82, 6.97], [5.43, 4.05, 7.73], [5.42, 8.14, 7.78], [4.11, 6.2, 7.14], [1.46, 8.08, 9.29], [2.95, 1.93, 9.25], [2.93, 6.1, 9.3], [1.48, 4.1, 9.49], [4.37, 6.02, 11.33], [5.83, 8.2, 11.47], [5.84, 4.03, 11.46], [4.35, 2.05, 11.5], [1.46, 3.96, 13.43], [2.93, 6.12, 13.52], [2.93, 1.97, 13.52], [1.46, 8.29, 13.61], [4.39, 1.9, 15.51], [5.85, 4.06, 15.6], [0.0, 8.22, 15.6], [4.39, 6.23, 15.68], [1.46, 8.14, 17.58], [2.93, 2.0, 17.67], [2.93, 6.16, 17.67], [1.46, 4.17, 17.76], [4.39, 6.08, 19.66], [0.0, 8.25, 19.75], [5.85, 4.09, 19.75], [4.39, 2.11, 19.84], [1.46, 4.02, 21.74], [2.93, 6.19, 21.83], [2.93, 2.03, 21.83], [1.46, 0.04, 21.92], [4.37, 1.93, 23.84], [5.82, 4.1, 23.87], [0.02, 8.28, 23.92], [4.41, 6.29, 23.99], [1.49, 8.16, 25.91], [2.9, 2.06, 26.01], [2.96, 6.18, 25.98], [1.46, 4.24, 25.99], [4.09, 6.07, 28.14], [5.75, 8.1, 27.97], [0.1, 4.45, 28.0], [4.65, 2.22, 27.99], [0.95, 1.83, 54.46], [4.6, 5.68, 54.48], [2.73, 7.83, 53.88], [5.77, 7.96, 53.66], [2.77, 1.7, 53.56], [3.02, 5.9, 53.24], [5.78, 3.75, 53.25], [2.77, 3.86, 52.95], [1.19, 6.09, 52.24], [4.74, 1.33, 51.8], [4.09, 6.08, 51.49], [1.86, 1.54, 51.56], [0.05, 3.71, 50.56], [3.06, 3.71, 50.21], [0.16, 5.89, 50.17], [0.16, 1.69, 50.22], [3.1, 8.03, 50.09], [0.36, 8.02, 49.7], [4.38, 1.81, 48.86], [1.84, 5.53, 48.67], [1.41, 2.08, 48.5], [4.72, 5.8, 48.31], [2.89, 7.9, 47.39], [0.14, 7.95, 47.03], [3.08, 1.74, 46.98], [3.08, 5.9, 46.98], [0.16, 3.85, 46.93], [3.27, 3.91, 46.56], [1.44, 6.0, 45.65], [4.75, 1.41, 45.46], [4.32, 6.27, 45.29], [1.77, 1.68, 45.1], [5.79, 3.77, 44.19], [3.05, 3.83, 43.82], [0.13, 5.93, 43.77], [0.13, 1.77, 43.77], [3.07, 8.03, 43.72], [0.32, 8.09, 43.36], [4.34, 1.87, 42.45], [1.8, 5.59, 42.25], [1.37, 2.14, 42.08], [4.68, 5.86, 41.89], [2.85, 7.95, 40.98], [0.1, 8.01, 40.61], [3.03, 1.8, 40.56], [3.04, 5.96, 40.56], [0.12, 3.9, 40.51], [3.23, 3.96, 40.15], [1.39, 6.06, 39.24], [4.7, 1.47, 39.05], [4.27, 6.33, 38.88], [1.73, 1.74, 38.68], [5.75, 3.83, 37.77], [3.01, 3.89, 37.41], [0.09, 5.99, 37.36], [0.09, 1.83, 37.36], [3.02, 8.09, 37.31], [0.28, 8.15, 36.94], [4.3, 1.93, 36.03], [1.76, 5.65, 35.84], [1.33, 2.2, 35.67], [4.64, 5.92, 35.48], [2.7, 8.04, 34.63], [0.04, 8.12, 34.17], [2.98, 1.84, 34.11], [2.98, 6.05, 34.15], [0.05, 3.97, 34.22], [2.95, 4.04, 33.75], [1.44, 6.27, 32.51], [4.58, 1.31, 32.39], [4.28, 6.49, 32.6], [1.59, 1.63, 32.43], [5.49, 3.96, 31.73], [2.89, 3.98, 31.08], [5.82, 5.98, 30.94], [0.05, 1.98, 30.91], [2.98, 8.14, 30.87], [0.57, 8.09, 29.98], [3.78, 2.07, 29.58], [1.07, 4.75, 29.42]], "largest_force_eV_per_A": 0.065}, "notes_on_the_results": {"warnings": ["In the slab of BaBiO₃, the elements' potentials have shifted from the bulk's by amounts that differ by 0.30 eV, and their mean places its edges.", "In r²SCAN's narrower gaps the two crystals' bands overlap, so charge that passes between them may make the offsets too small."]}, "run_times": ["structure search with the learned potential PET-MAD and D3 (124 atoms): 396 s on 16 vCPUs (AMD EPYC).", "r²SCAN+rVV10 potentials and edges of a bulk crystal in our DFT code, 2 runs (4 to 10 atoms): 4 to 6 s each on 16 vCPUs (AMD EPYC, Intel Xeon).", "HSE06 band edges of a bulk crystal in our DFT code, 2 runs (4 to 10 atoms): 7 to 16 s each on 16 vCPUs (AMD EPYC).", "r²SCAN+rVV10 relaxation of a slab in our DFT code, 5 runs (44 to 124 atoms): 83 to 1,287 s each on 16 vCPUs (Intel Xeon).", "r²SCAN+rVV10 single point of a slab in our DFT code, 5 runs (44 to 124 atoms): 58 to 428 s each on 16 vCPUs (AMD EPYC, Intel Xeon)."]}